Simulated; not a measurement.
{"material": "Fm-3m Co₂MnSi(111) on P6₃/mmc InGaO₃(0001)", "family": "metals on semiconductors and insulators", "design": {"substrate": "InGaO3", "film": "Co2MnSi", "fit": 1}, "method": "One abrupt interface between two stoichiometric slabs in vacuum, at 0 K, with the film strained to the substrate. Indices are on the axes of each space group's standard setting. Each crystal was relaxed beforehand in r²SCAN+rVV10 in VASP. The learned potential PET-MAD ranked its faces and endings, and with D3 chose the arrangement, and but for magnetic metals and some other magnets set the film's thinning and inner displacements and each slab's far face, which DFT holds as they are. r²SCAN+rVV10 in our DFT code (PAW, 480 eV, dipole correction) relaxed up to 6 Å on each side of the interface, and the same atoms of each slab alone, for up to three pairs of endings. The values are those of the pair with the highest work of separation less the cost of its two cuts, which is the potential's less what the bare slabs gain in DFT. Band edges are those of the unstrained bulk crystals in HSE06, plus any spin–orbit shift from r²SCAN in VASP, lined up by the atoms' potentials in each slab's middle, and followed to the interface along any field there.", "check_against_measurements": {"summary": "The barriers were compared with published measurements on 249 pairs, whatever face was measured and with a pair's two barriers related by its measured gap, and were 0.45 eV off for electrons and 0.53 for holes (root mean square), with the largest misses on wide gaps. Their differences between two substrates under one metal beat predicting none, though for electrons only narrowly without the gaps of over 5 eV, but those between two metals on one substrate didn't: they were 0.44 eV off against 0.38, though 70% of those measured at 0.2 eV or more had the right sign. The works were compared with those of 62 pairs, mostly from liquid drops on ceramics or glass and then raised by 28% (the median by which the solid metals' calculated surface energies exceed their liquids' measured surface tensions), and were 0.76 J/m² too high on average, most of all on nitrides, SiC and diamond, and their differences were worse than predicting none (1.04 against 0.54 J/m²). The dipole is unchecked. Where two metals' barriers were calculated to differ by 0.65 eV or more, the measured difference was typically a third of that, so a ranking of metals is the calculation's, and may not hold in real contacts. The 25 electron barriers that were calculated at 0.6 eV or less, with 1.5 eV or more for holes, were 0.5 eV too low on average. About a fifth of the library was added after this comparison: most of its magnets, ordered alloys and semimetals, every crystal of over 24 atoms, and those with Pr, Nd or a noble gas. Eleven electron barriers with those metals, seven of them Cr's, were then 0.77 eV off, or 0.43 without Cr on BN, which was 2.2 eV too low. Three more were stopped unfinished.", "properties": {"electron barrier": {"bar": "missed, with an error in a change of substrate of 0.63 eV, against a bar of 0.40 and 1.31 for predicting no change", "least_change_taken_as_resolved": "0.65 eV"}, "hole barrier": {"bar": "missed, with an error in a change of substrate of 0.80 eV, against a bar of 0.40 and 1.71 for predicting no change", "least_change_taken_as_resolved": "0.8 eV"}}, "failed": {"a barrier's change between two metals on one substrate": "an error of 0.44 eV, against a bar of 0.40 and 0.38 for predicting no change", "work of separation": "an error in a change of 1.04 J/m², against a bar of 0.45 and 0.54 for predicting no change"}}, "known_limit": "Against measurements of liquid metals on crystals with a gap, this method's works of separation did worse than predicting no change. They are those of ideal, clean faces, and can be many times the measured ones, above all on diamond, SiC and nitrides.", "warnings": ["Nothing tests how far the two crystals would react in time, or whether this interface could be grown. Other faces, endings or oxygen contents can give very different values."], "caution": "Some of these results are doubtful; see the notes after them.", "substrate": {"formula": "InGaO3", "space_group": "P6_3/mmc", "lattice_lengths_A": [3.322, 3.322, 12.027], "face": "(0001)", "cells_in_the_ending": 2, "outer_planes_before_relaxing": "GaO, O₂ at 2.0 Å", "on_the_relaxed_bare_face": "each element's outermost atom lies at a depth of 0.0 Å for O, 0.7 Å for Ga and 3.5 Å for In", "hse06_gap_eV": 3.3, "r2scan_rvv10_gap_without_spin_orbit_coupling_eV": 2.19, "spin_orbit_coupling_included": true, "bare_ionisation_energy_eV": 8.01, "bare_electron_affinity_eV": 4.71}, "film": {"formula": "Co2MnSi", "space_group": "Fm-3m", "lattice_lengths_A": [5.573, 5.573, 5.573], "face": "(111)", "cells_in_the_ending": 1, "outer_planes_before_relaxing": "Co, Mn at 0.8 Å, Co at 1.6 Å, Si at 2.4 Å", "on_the_relaxed_bare_face": "each element's outermost atom lies at a depth of 0.0 Å for Co, 0.8 Å for Mn and 2.4 Å for Si", "note": "The lattice lengths are the unstrained crystal's, and the bare levels the strained film's.", "bare_work_function_eV": 3.72}, "fit": "3 cells of Co₂MnSi(111) on 4 of InGaO₃(0001), with [11-2] along [11-20], in 38.2 Å² and 108 atoms; the film is strained by −2.7% and −2.7% in the plane and +2.9% along its normal", "values": {"electron_barrier_eV": -0.13, "hole_barrier_eV": 3.43, "work_of_separation_J_per_m2": 2.23, "shortest_distance_across_A": 1.83, "interface_dipole_eV": -0.86}, "standard_errors": {"electron_barrier_eV": 0.2, "hole_barrier_eV": 0.2, "interface_dipole_eV": 0.2}, "definitions": {"electron_barrier_eV": "The substrate's conduction edge less the Fermi level.", "hole_barrier_eV": "The Fermi level less the substrate's valence edge.", "work_of_separation_J_per_m2": "The energy to part the interface into two relaxed slabs, with the film still strained.", "shortest_distance_across_A": "The shortest distance between an atom of the substrate and one of the film.", "interface_dipole_eV": "How far joining raises the film's levels against the substrate's, from where a common vacuum level puts them.", "standard_errors": "Rough allowances for tied endings, a field in a slab, charge in r²SCAN's bands or a semimetal's gap on the k-mesh. They aren't statistical, and leave out the method's own error."}, "search": ["the learned potential PET-MAD, with D3's dispersion, relaxed 30 placings of 3 pairs of endings, and has a work of separation of 2.43 J/m² for this one", "InGaO₃(0001) is made neutral by a partly filled outer plane, and ends, before relaxing and in 2 cells of its face, in GaO, O₂ at 2.0 Å", "Co₂MnSi ends, before relaxing and in one cell of its face, in Co, Mn at 0.8 Å, Co at 1.6 Å, Si at 2.4 Å", "the potential has no spin, and was given Ni in place of Co", "in the search, ferromagnetic Co₂MnSi kept its bulk's structure throughout"], "other_endings": ["in the same DFT with Co₂MnSi ending in Si, Co at 0.8 Å, Mn at 1.6 Å, Co at 2.4 Å, which ranks 0.23 J/m² behind: electron barrier −0.16 eV, hole barrier 3.46 eV, dipole +0.52 eV and work of separation 1.67 J/m², with a bare work function of 5.06 eV for Co₂MnSi and Si–O nearest across (its joined cell's furthest atom, of Ga, moved 1.52 Å; less sure, for charge in r²SCAN's own bands, a negative barrier and a rearranged joined cell)", "in the same DFT with Co₂MnSi ending in Mn, Co at 0.8 Å, Si at 1.6 Å, Co at 2.4 Å, which ranks 0.52 J/m² behind: electron barrier 0.60 eV, hole barrier 2.70 eV, dipole −1.35 eV and work of separation 1.52 J/m², with a bare work function of 3.96 eV for Co₂MnSi and Mn–O nearest across (its joined cell's furthest atom, of O, moved 2.12 Å; less sure, for a rearranged joined cell and the start of a reaction or of mixing)"], "bonding": "shortest distance across 1.83 Å (Mn–O, the film's atom first); contacts within 1.17 times their covalent radii and 0.7 Å of both atoms' shortest: Mn–O 5.2 per nm² at 1.83–2.00 Å, Co–O 10.5 per nm² at 1.92–2.18 Å, Co–Ga 7.8 per nm² at 2.28–2.49 Å, Mn–Ga 5.2 per nm² at 2.48–2.68 Å", "structure": {"cell_A": [[-6.643, 0.0, 0.0], [3.322, -5.753, 0.0], [0.0, 0.0, 46.08]], "symbols": "Ga O O O In In O O Ga O Ga O O O In In O O Ga O Ga O O O In In O O O Ga Ga O O O In In O O Ga O Ga O O O In In O O Ga O Ga O O O In In O O O Ga Si Co Mn Co Si Co Mn Co Si Co Mn Co Si Co Mn Co Si Co Mn Co Si Co Mn Co Si Co Mn Co Si Co Mn Co Si Co Mn Co Si Co Mn Co Si Co Mn Co Si Co Mn Co", "substrate_atoms": 60, "positions_from_the_learned_potential_A": [[-1.29, -4.58, 7.58], [-2.06, -3.11, 6.88], [-0.04, -1.94, 9.44], [-1.62, -4.77, 9.36], [1.62, -2.9, 10.4], [-1.63, -2.86, 10.56], [-1.67, -0.96, 11.56], [-3.31, -3.83, 11.49], [-1.66, -0.96, 13.48], [1.66, -2.88, 13.48], [-3.32, -3.84, 13.48], [-1.66, -2.88, 13.48], [-1.66, -0.96, 15.44], [-3.32, -3.84, 15.44], [1.66, -2.88, 16.49], [-1.66, -2.88, 16.49], [-0.0, -1.92, 17.54], [-1.66, -4.79, 17.54], [-0.0, -1.92, 19.49], [1.66, -2.88, 19.49], [-1.66, -4.79, 19.49], [-1.66, -2.88, 19.49], [-0.04, -1.93, 21.47], [-1.67, -4.74, 21.58], [-4.98, -2.87, 22.23], [-1.66, -2.88, 22.73], [-1.68, -0.95, 23.54], [-3.55, -3.85, 23.64], [-1.87, -2.92, 26.11], [1.69, -3.99, 24.95], [-2.95, -1.71, 7.58], [-3.72, -0.23, 6.88], [1.62, -4.82, 9.44], [-3.28, -1.89, 9.36], [-0.04, -0.02, 10.4], [0.03, -5.73, 10.56], [-0.01, -3.84, 11.56], [-4.97, -0.95, 11.49], [-0.0, -3.84, 13.48], [0.0, 0.0, 13.48], [-4.98, -0.96, 13.48], [-3.32, 0.0, 13.48], [-0.0, -3.84, 15.44], [-4.98, -0.96, 15.44], [0.0, 0.0, 16.49], [-3.32, 0.0, 16.49], [1.66, -4.79, 17.54], [-3.32, -1.92, 17.54], [1.66, -4.79, 19.49], [0.0, 0.0, 19.49], [-3.32, -1.92, 19.49], [-3.32, 0.0, 19.49], [1.68, -4.82, 21.4], [-3.28, -1.94, 21.45], [-0.04, -0.02, 22.52], [-3.28, -0.02, 22.46], [0.24, -3.92, 23.64], [-4.97, -0.96, 23.57], [2.43, -5.45, 25.97], [-4.8, -0.98, 25.37], [-2.26, -0.86, 39.2], [-0.04, -4.69, 38.37], [-4.47, -0.86, 37.54], [-2.26, -0.86, 36.72], [-0.04, -4.69, 35.89], [-4.47, -0.86, 35.06], [-2.26, -0.86, 34.23], [-0.04, -4.69, 33.4], [-4.47, -0.86, 32.58], [-2.26, -0.86, 31.75], [-0.04, -4.69, 30.92], [-4.47, -0.86, 30.09], [-2.26, -0.86, 29.26], [-0.04, -4.69, 28.44], [-4.47, -0.86, 27.61], [-2.26, -0.86, 26.78], [1.06, -2.77, 39.2], [-0.04, -0.86, 38.37], [-1.15, -2.77, 37.54], [1.06, -2.77, 36.72], [-0.04, -0.86, 35.89], [-1.15, -2.77, 35.06], [1.06, -2.77, 34.23], [-0.04, -0.86, 33.4], [-1.15, -2.77, 32.58], [1.06, -2.77, 31.75], [-0.04, -0.86, 30.92], [-1.15, -2.77, 30.09], [1.06, -2.77, 29.26], [-0.04, -0.86, 28.44], [-1.15, -2.77, 27.61], [1.06, -2.77, 26.78], [-2.26, -4.69, 39.2], [-3.37, -2.77, 38.37], [2.17, -4.69, 37.54], [-2.26, -4.69, 36.72], [-3.37, -2.77, 35.89], [2.17, -4.69, 35.06], [-2.26, -4.69, 34.23], [-3.37, -2.77, 33.4], [2.17, -4.69, 32.58], [-2.26, -4.69, 31.75], [-3.37, -2.77, 30.92], [2.17, -4.69, 30.09], [-2.26, -4.69, 29.26], [-3.37, -2.77, 28.44], [2.17, -4.69, 27.61], [-2.26, -4.69, 26.78]], "relaxed_positions_A": [[-1.29, -4.58, 7.58], [-2.06, -3.11, 6.88], [-0.04, -1.94, 9.44], [-1.62, -4.77, 9.36], [1.62, -2.9, 10.4], [-1.63, -2.86, 10.56], [-1.67, -0.96, 11.56], [-3.31, -3.83, 11.49], [-1.66, -0.96, 13.48], [1.66, -2.88, 13.48], [-3.32, -3.84, 13.48], [-1.66, -2.88, 13.48], [-1.66, -0.96, 15.44], [-3.32, -3.84, 15.44], [1.66, -2.88, 16.49], [-1.66, -2.88, 16.49], [0.0, -1.92, 17.54], [-1.66, -4.79, 17.54], [0.0, -1.92, 19.49], [1.66, -2.88, 19.49], [-1.66, -4.79, 19.49], [-1.66, -2.88, 19.49], [-0.08, -1.92, 21.46], [-1.65, -4.75, 21.54], [-4.98, -2.85, 22.19], [-1.62, -2.92, 22.76], [-1.72, -1.0, 23.67], [-3.48, -3.79, 23.49], [-1.33, -3.07, 25.74], [1.91, -3.94, 24.92], [-2.95, -1.71, 7.58], [-3.72, -0.23, 6.88], [1.62, -4.82, 9.44], [-3.28, -1.89, 9.36], [-0.04, -0.02, 10.4], [0.03, -5.73, 10.56], [-0.01, -3.84, 11.56], [-4.97, -0.95, 11.49], [0.0, -3.84, 13.48], [0.0, 0.0, 13.48], [-4.98, -0.96, 13.48], [-3.32, 0.0, 13.48], [0.0, -3.84, 15.44], [-4.98, -0.96, 15.44], [0.0, 0.0, 16.49], [-3.32, 0.0, 16.49], [1.66, -4.79, 17.54], [-3.32, -1.92, 17.54], [1.66, -4.79, 19.49], [0.0, 0.0, 19.49], [-3.32, -1.92, 19.49], [-3.32, 0.0, 19.49], [1.66, -4.85, 21.39], [-3.27, -1.9, 21.44], [-0.05, 0.0, 22.48], [-3.3, -0.02, 22.53], [0.34, -3.91, 23.59], [-5.06, -0.95, 23.54], [3.03, -5.51, 25.55], [-5.36, -0.99, 25.38], [-1.89, -0.9, 38.98], [0.33, -4.74, 38.15], [-4.1, -0.9, 37.32], [-1.89, -0.9, 36.49], [0.33, -4.74, 35.66], [-4.1, -0.9, 34.83], [-1.89, -0.9, 34.01], [0.33, -4.74, 33.18], [-4.1, -0.9, 32.35], [-1.88, -0.91, 31.55], [0.33, -4.74, 30.74], [-4.08, -0.9, 29.9], [-1.88, -0.91, 29.05], [0.3, -4.67, 28.34], [-3.93, -0.88, 27.4], [-1.78, -1.16, 25.85], [1.44, -2.82, 38.98], [0.33, -0.9, 38.15], [-0.78, -2.82, 37.32], [1.44, -2.82, 36.49], [0.33, -0.9, 35.66], [-0.78, -2.82, 34.83], [1.44, -2.82, 34.01], [0.33, -0.9, 33.18], [-0.78, -2.82, 32.35], [1.43, -2.82, 31.57], [0.33, -0.9, 30.73], [-0.79, -2.81, 29.92], [1.43, -2.82, 29.16], [0.39, -0.92, 28.31], [-0.83, -2.75, 27.47], [1.41, -2.81, 26.83], [-1.89, -4.74, 38.98], [-2.99, -2.82, 38.15], [2.54, -4.74, 37.32], [-1.89, -4.74, 36.49], [-2.99, -2.82, 35.66], [2.54, -4.74, 34.83], [-1.89, -4.74, 34.01], [-2.99, -2.82, 33.18], [2.54, -4.74, 32.35], [-1.89, -4.74, 31.56], [-3.0, -2.83, 30.74], [2.54, -4.76, 29.88], [-1.89, -4.75, 29.08], [-3.03, -2.88, 28.34], [2.46, -4.89, 27.36], [-1.86, -4.64, 26.71]], "largest_force_eV_per_A": 0.078}, "notes_on_the_results": {"warnings": ["InGaO₃'s bare levels, and so the dipole, are those of its partly filled plane, and may be far from a real surface's. So may the line-up, where the crystals hardly bond.", "The Fermi level has reached r²SCAN's own conduction band, whose carriers hold it back, so the barriers are less sure. The edges are read just behind the relaxed atoms.", "A negative barrier's size isn't reliable, since the edges were corrected after the charge had settled, and the k-mesh misses the band's extremum. It means that there is little or no barrier, and that the other is about the gap.", "The joined cell has rearranged, moving an atom of O in InGaO₃ by 3.0 Å, and another search could end elsewhere.", "The crystals have begun to react or mix, and the values include that. These atoms have lost at least half of their shortest bonds to their own crystal, and are bonded to the other: 1 O of InGaO₃ (from Ga to Mn)."]}, "run_times": ["structure search with the learned potential PET-MAD and D3 (108 atoms): 320 s on 16 vCPUs (AMD EPYC).", "r²SCAN+rVV10 potentials and edges of a bulk crystal in our DFT code (10 atoms): 6 s on 16 vCPUs (AMD EPYC).", "HSE06 band edges of a bulk crystal in our DFT code (10 atoms): 8 s on 16 vCPUs (AMD EPYC).", "r²SCAN+rVV10 relaxation of a slab in our DFT code (108 atoms): 3,926 s on 16 vCPUs (AMD EPYC).", "r²SCAN+rVV10 relaxation of a slab in our DFT code, 8 runs (48 to 108 atoms): 61 to 3,554 s each on 16 vCPUs (AMD EPYC).", "r²SCAN+rVV10 single point of a slab in our DFT code, 3 runs (108 atoms): 268 to 556 s each on 60 vCPUs (AMD EPYC, Intel Xeon).", "r²SCAN+rVV10 single point of a slab in our DFT code, 4 runs (48 to 60 atoms): 59 to 303 s each on 16 vCPUs (AMD EPYC)."]}